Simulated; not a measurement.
{"formula": "NaCr2CmO8", "space_group": "I-4m2", "property": "magnetic ordering temperature, exchange couplings and magnons", "method": {"name": "r²SCAN fit to collinear orders' energies, with a classical Monte Carlo", "program": "The DFT code and UppASD 6.0.2", "known_error": "Our tests had too few crystals with such spins to give its error."}, "notes": ["These values belong to the calculated collinear order, which may well not be the real one, and another order would have others.", "The couplings are from the energies of collinear orders, with the relaxed crystal held. 6 runs were made, in cells of up to 24 atoms. The k-meshes have 30 to 36 points.", "The Curie–Weiss temperature is much rougher than an ordering temperature, and can have the wrong sign where couplings compete.", "With the same couplings, quantum spins S would have mean-field and Curie–Weiss temperatures (S + 1)/S times as large as these classical ones.", "The remaining notes are on the crystal's structure and ground state.", "Nearly all the compounds of Cm from which the hull is built are copies of like elements' compounds, so a missing competing phase is likelier than usual.", "The gap in r²SCAN is typically 20 to 30% too narrow, by our tests.", "With spin–orbit coupling a gap in r²SCAN is usually too narrow, so it needn't be nearer the real one than the gap without.", "r²SCAN can choose the wrong magnetic order, or give one to a crystal that really has none."], "caution": "Some of these results are doubtful; see the notes after them.", "values": {"neel_temperature_K": null}, "structure": {"cell": {"a": 7.247, "c": 6.295}, "sites": [["Na", "2a", 0, 0, 0], ["Cr", "2b", 0, 0, 0.5], ["Cr", "2c", 0, 0.5, 0.25], ["Cm", "2d", 0, 0.5, 0.75], ["O", "8i", 0.1827, 0, 0.3464], ["O", "8i", 0.3227, 0, 0.9124]], "relaxed_in": "r²SCAN", "starting_structure": "a guess, made by putting other elements into another crystal's structure, with its cell estimated from like compounds, by learned potentials and a fit to DFT's volumes"}, "ground_state": {"method": "r²SCAN", "program": "dft", "energy_above_hull_meV_per_atom": 0, "magnetic_order": "antiferromagnetic"}, "notes_on_the_results": {"notes": ["Because of the f moments of Cm, none of the figures below is given as a value.", "They are fitted to E = −Σ J e·e over pairs of unit vectors, so a positive J favours parallel spins. There are 3 couplings, out to 7.2 Å, which take in those of longer bonds. They have as many terms as there are energies, so nothing tests the fit. The spins are Cm 7.0 μB, by the orders' net moments. Spin–orbit coupling is left out, and the functional describes the f moments of Cm badly, so what follows may be far from the truth.", "The chief couplings in meV, each with the first atom's number of such neighbours and how their spins lie: Cm–Cm −0.02 (8 at 6.01 Å, half opposed), −0.13 (2 at 6.29 Å, parallel), −0.17 (4 at 7.25 Å, opposed).", "All of one atom's couplings add up to: Cm +0.40 meV. In such a sum each counts as positive where it favours this order. In the model, parallel spins lie 0.75 meV per spin above this order, with the structure held.", "Cooled in UppASD, the model ends in a spiral or canted state, 0.27 meV per spin below this order. That gain is 57.3% of the cooled state's energy. In that state the Cm–Cm pairs at 6.01 Å that are opposed in this order have a mean cosine of 0.00, and the Cm–Cm pairs at 6.29 Å that are parallel in this order have a mean cosine of −1.00.", "In a classical Monte Carlo (UppASD) the cooled state orders at 2.6 K, against 3.6 K in mean field. That state isn't the collinear order that was calculated. The Curie–Weiss temperature is −4.3 K for these classical spins."]}, "run_times": {"this_property": ["r²SCAN single point, 6 runs (24 atoms, spin-polarised): from 68 s (36 k-points) to 3.1 min (30 k-points) on 4 vCPUs (Intel Xeon), summing to 14 min.", "UppASD, classical Heisenberg Monte Carlo temperature scan with the model's ground state (2 spins and 14 couplings per cell, supercells of some thousands of spins): 26 s on 16 vCPUs (AMD EPYC).", "Together these used 65 vCPU-minutes."]}}